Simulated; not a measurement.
{"formula": "HfVB2", "space_group": "Amm2", "property": "plasma frequency and Fermi velocity", "method": {"name": "r²SCAN", "program": "The DFT code and BoltzTraP2 26.3.1", "known_error": "In our tests on 28 metals, its plasma frequencies missed the measured ones by 13% in the median and were mostly too high, most of all in the magnets Fe and FeSn, at 1.7 and 2.6 times the measured."}, "notes": ["BoltzTraP2 interpolated the bands from 632 irreducible k-points. The sums over the Fermi surface are at 300 K, without spin–orbit coupling. The plasma frequency is Drude's, unscreened. All electrons are taken to have one mean free path λ, which isn't calculated. Correlations that make electrons heavier are left out.", "These are the figures of the magnetic order that is given, and can change much with that order."], "caution": "The crystal's structure or ground state is in some doubt; see the notes after the results.", "structure": {"cell": {"a": 3.079, "b": 3.251, "c": 8.787}, "sites": [["Hf", "2a", 0, 0, 0], ["V", "2b", 0.5, 0, 0.2882], ["B", "2a", 0, 0, 0.714], ["B", "2b", 0.5, 0, 0.6083]], "relaxed_in": "r²SCAN", "starting_structure": "a guess, made by putting other elements into a structure that a learned potential had relaxed, and scaling its cell"}, "values": {"plasma_frequency_eV": 3.52, "rms_fermi_velocity_1e5_m_per_s": 3.8, "resistivity_times_mean_free_path_1e-16_ohm_m2": 15.5, "lowest_plasma_frequency_eV": 2.62, "highest_plasma_frequency_eV": 4.77, "resistivity_times_mean_free_path_along_best_axis_1e-16_ohm_m2": 8.93, "resistivity_times_mean_free_path_along_worst_axis_1e-16_ohm_m2": 24.8}, "ground_state": {"method": "r²SCAN", "program": "dft", "energy_above_hull_meV_per_atom": 94, "magnetic_order": "antiferromagnetic"}, "notes_on_the_results": {"notes": ["The plasma frequency is 4.77 eV along a, 2.75 along b and 2.62 along c, with a root mean square of 3.52. On their own k-mesh, these sums have 0.36 states per eV and atom at the Fermi level.", "The resistivity times λ is 8.93 × 10⁻¹⁶ Ω m² along a, 24.6 along c and 24.8 along b, with a harmonic mean of 15.5.", "The remaining notes are on the crystal's structure and ground state.", "Only some starts reach its moments, and DFT often gives such a metal moments that the real one lacks, so this one's may not be real."]}, "run_times": {"this_property": ["r²SCAN single point with band energies, 3 runs (8 atoms, 2,880 k-points, spin-polarised): from 72 s (bands at 234 k-points) to 83 s (bands at 632 k-points) on 16 vCPUs (AMD EPYC), summing to 3.9 min.", "BoltzTraP2, band interpolation and Boltzmann transport, 2 runs (8 atoms, 10 bands): 4 s (234 irreducible k-points) and 5 s (632 irreducible k-points) on 4 vCPUs (AMD EPYC).", "Together these used 63 vCPU-minutes."]}}